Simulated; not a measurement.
{"series": "the Ga 2p line of Ga that is bonded to two As, one H and one O at an interface, from that of the In₀.₅Ga₀.₅As there, by the stack", "what_changes": "the stack, and the atom's own place and strain", "about": "These values are gathered from the members' own records, and the series may have further members that aren't given here. A pair of members is compared in the methods that have both. The methods disagree on it if two put it in opposite orders, each by more than any stated margin, and it's otherwise too close to tell if one is within that margin. Signs are counted likewise. A percentage is null where the mean size is within the margin. Agreement between methods doesn't show that they're right.", "quantities": [{"quantity": "its shift, in eV", "methods_and_checks": ["XPS binding energies by ΔSCF in VASP 6.6.1, with plane waves to 420 eV and PAW potentials, in the screened hybrid HSE06, the meta-GGA r²SCAN and the GGA PBEsol, each self-consistent. A binding energy is the total energy with one core electron taken from one atom, less the ground state's, with the atoms held. The valence electrons relax about the hole. The hole is spherical and has no spin, and the other core electrons are frozen, so there are no multiplets, spin–orbit splittings, satellites or widths. The structures were relaxed beforehand in our DFT code's HSE06. The runs have the one k-point (¼, ¼, ¼). The electron leaves the cell, and the hole's periodic images are removed by this study's own solution of Komsa and Pasquarello's model, with the layers' calculated optical permittivities. That leaves a lone hole at its nearest interface, with the thick layer on each side going on for ever, and with any layer of under 8.5 Å between them as it is. No layer has free carriers. Each binding energy is calculated as a difference from the same line in a gas. A shift uses no measured value. The valence edge of In₀.₅Ga₀.₅As is its bulk's, at the layer's middle in the clean stack, in each functional's own bands, and a crystal's includes spin–orbit coupling. Its distance from this cell's last filled level is our DFT code's, with r²SCAN's for PBEsol. A measurement from the Fermi level is higher by that level's height over the edge. Against measurements, this study's HSE06 values (r²SCAN's at metals) were off on average by 0.32 eV (28.4%) in 55 shifts of atoms at interfaces or defects (with the right sign in 50 of the 51 of 0.3 eV or more), 0.33 eV (12.1%) in 16 shifts between layers (with the right sign in 16 of the 16 of 0.3 eV or more) and 0.42 eV (42% of a typical shift of 1 eV) in 38 lines counted from another element's or from a metal's Fermi level. Our marks are 25% with nine right signs in ten for each of the first two groups, and 0.5 eV for the third. By those, the first misses. Without GeO₂'s values, whose miss led us to change Ge's PAW file, the first group was 0.29 eV (26.6%) off, and the first misses. 49 more measured values have no calculated one. A measured peak's assignment to a bonding is itself often inferred, and some were measured on another shell, as Ga's and Ge's 3d. Of the shifts in the first two groups, Ga's 6 were 0.39 eV (55%) off, too small. As a test of the frozen core, HSE06's shifts between gas molecules were set against all-electron ΔSCF in PySCF: Ga 2p was, on average over 2 shifts, 0.08 eV (5%) too large. Each value is one atom's, in one small model, and atoms of one bonding differ by a few tenths of an eV in a glass. The core is frozen but for the hole."], "members": [{"member": "Ga102 in a stack of Al₂O₃ on cation-terminated In₀.₅Ga₀.₅As(001), 0.5 Å into the In₀.₅Ga₀.₅As from interface 1", "note": "The disorder of so small a cell leaves a built-in field of about 0.5 V/nm in the film, in HSE06, which shifts its levels with depth.", "HSE06": 0.02, "r²SCAN": 0.01, "PBEsol": -0.05}, {"member": "Ga2 in a stack of Al₂O₃ on cation-terminated In₀.₅Ga₀.₅As(001), 0.5 Å into the In₀.₅Ga₀.₅As from interface 2", "note": "The disorder of so small a cell leaves a built-in field of about 0.5 V/nm in the film, in HSE06, which shifts its levels with depth.", "HSE06": -0.42, "r²SCAN": -0.4, "PBEsol": -0.41}], "agreement": {"margin": 0.1, "all methods": {"on_each_member's_sign": {"agree": 1, "disagree": 0, "too_close_to_tell": 1}, "on_each_pair's_order": {"agree": 1, "disagree": 0}}, "r²SCAN against HSE06": {"on_each_member's_sign": {"agree": 1, "disagree": 0, "too_close_to_tell": 1}, "on_each_pair's_order": {"agree": 1, "disagree": 0}, "mean_difference": 0.005, "mean_absolute_difference_as_percent_of_the_mean_size": 6.8, "mean_absolute_difference_in_changes_between_members_as_percent_of_their_mean_size": 6.8}, "PBEsol against HSE06": {"on_each_member's_sign": {"agree": 1, "disagree": 0, "too_close_to_tell": 1}, "on_each_pair's_order": {"agree": 1, "disagree": 0}, "mean_difference": -0.03, "mean_absolute_difference_as_percent_of_the_mean_size": 18.2, "mean_absolute_difference_in_changes_between_members_as_percent_of_their_mean_size": 18.2}}}]}